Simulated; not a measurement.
{"formula": "Y6Sn2AsTe3", "space_group": "C2/m", "property": "Bader charges", "method": {"name": "r²SCAN+rVV10, with Bader's analysis of the density", "program": "our DFT code", "known_error": "In our tests on over 100 crystals, our DFT code's and VASP's mean charges of an element differed by 0.01 e in the median, and by about 0.3 e at most, in perchlorates, where our DFT code's match a calculation with all the electrons."}, "notes": ["Sites are numbered by element in the order of the structure's list, and are given only where an element's atoms differ by 0.05 e or more.", "A Bader charge is not an oxidation state: in a salt it's usually smaller, and in an alloy it also counts how the atoms share the space.", "Our own script averages the atoms' charges, and gives any maximum of the density on a bond between two like atoms of a non-metal or metalloid to those atoms.", "Electrons between the atoms, as in an electride, count as an atom's unless the density has a maximum there.", "The values leave out spin–orbit coupling."], "values": {"mean_charges_e": {"Y": 1.71, "Sn": -1.98, "As": -1.95, "Te": -1.44}, "charges_of_unlike_sites_e": {"Y1": 1.7, "Y2": 1.68, "Y3": 1.75}, "mean_basin_volumes_Å3": {"Y": 17.0, "Sn": 41.4, "As": 35.8, "Te": 41.6}}, "structure": {"cell": {"a": 18.928, "b": 4.316, "c": 8.697, "beta": 103.64}, "sites": [["Y", "4i", 0.1584, 0, 0.0875], ["Y", "4i", 0.169, 0, 0.5748], ["Y", "4i", 0.4966, 0, 0.7691], ["Sn", "4i", 0.334, 0, 0.669], ["As", "2a", 0, 0, 0], ["Te", "2c", 0, 0, 0.5], ["Te", "4i", 0.3332, 0, 0.1659]], "relaxed_in": "r²SCAN+rVV10", "starting_structure": "a guess, made by putting other elements into a known structure and scaling its cell"}, "ground_state": {"method": "r²SCAN+rVV10", "program": "our DFT code", "energy_above_hull_meV_per_atom": 11, "magnetic_order": "none"}, "run_times": {"this_property": ["Our DFT code, r²SCAN+rVV10 single point with Bader charges (12 atoms, 288 k-points): 22 s on 16 vCPUs (AMD EPYC)."]}}